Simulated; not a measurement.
{"property": "nucleation of a metal on a surface: a small cluster, flat against heaped", "metal": "Mn", "atoms": 3, "substrate": "bare InP(110)", "series": ["Mn clusters on bare InP(110), by the number of atoms", "Clusters of 3 atoms on bare InP(110), by the metal", "Clusters of 3 Mn atoms, by the substrate"], "slab": "The slab was cut from the bulk crystal, with 5 atomic layers and a bare, relaxed back. The lowest 2 are held. Its cell has 60 atoms.", "method": "Plane-wave PAW DFT, with a dipole correction, a 2×2 k-mesh shifted off Γ and 0.03 eV of Gaussian smearing, from which the energies are extrapolated to none. r²SCAN+rVV10 (cutoff 510 eV) chose the structures. PBEsol (420 eV) and rev-vdW-DF2 (420 eV) relaxed those again wherever they give a value, with no wider search. All are on r²SCAN+rVV10's lattice. In the DFT code each final energy had a search for lower electronic states with collinear spins, which doesn't try every magnetic order. There is no spin–orbit, zero-point or thermal term, and no vibrations were calculated. The free atom is in each method's lowest state, which needn't be the real atom's.", "search": "The learned potentials PET-MAD-S v1.6.0 and PET-OMat-S v1.0.0 (with D3) and a third one relaxed 434 random, grown and altered starts, some of them as deep as the lone adatom, and any that split or came within 4.3 Å of its periodic image was dropped. r²SCAN+rVV10 at 450 eV on a 1×1 k-mesh shifted off Γ began to relax 35 of their low structures, and went on with 10, of which 5 had the full settings. A potential also chose some of the relaxations' steps, but every structure here ends on DFT's own forces (at most 0.06 eV/Å, or 0.08 in the other relaxed methods). PBEsol's values for the flat cluster of 3 are from another structure, which another search had chosen, and which is 0.24 eV lower in that method. rev-vdW-DF2's values for the flat cluster of 3 are from another structure, which another search had chosen, and which is 0.29 eV lower in that method.", "definitions": "A cluster is heaped if an atom sits on top of others, or stands over 1.2 Å above one and clearly further from the slab, so an upright one counts. Any other is called flat, and can be tilted, puckered or even three-dimensional. Either may be a saddle. One under which a bond of the slab has parted counts apart, as reacted. Reactions, alloying and defects weren't searched for. But for their difference, the energies are of the lower of flat and heaped, and a positive binding is a gain.", "known_errors": "This method missed our own marks against measurements. In r²SCAN+rVV10, dimers' binding on metals had a median error of 47% (0.09 eV; always guessing the measured median gives 34%), too strong in 6 of 14, with the right sign in 10 of 11 changes over 0.1 eV. Lone atoms' binding, nearly all on metals, had a median error of 26% (0.53 eV; always guessing the measured median gives 15%), too strong in 21 of 26, with the right sign in 48 of 62 changes over 0.1 eV. Whether the flat cluster of six is the lower gave the observed wetting in 50 of 59 pairs, and wrongly said 'wets' in 9 and 'does not wet' in 0, while guessing that metals alone are wetted gets 50. No nitride, silica or passivated face was among these. A search of twice the effort from another seed, on 25 random pairs of this sort, ended over 0.1 eV lower for 8 of 129 structures and as much higher for 1 (by at most 1.2 eV, or 11% of that one's binding against free atoms). It found 6 forms that the first hadn't, and missed 3. With a denser mesh (and a metal one layer thicker) or a wider sheet, the binding per atom of 12 clusters of four against free atoms moved by at most 0.09 eV (2%). Heaped less flat moved by at most 0.11 eV (10% of its mean size), but for one case whose new search missed the lowest heap, by 2.0 eV.", "doubts": ["Some of these results are doubtful; see the notes after them."], "note": "Its flat form's atoms differ in height by 1.1 Å, so that form isn't a level layer. Its heaped form reaches 1.4 Å deeper than the flat one, into the surface or a hollow of it, and so isn't a mound on top.", "energies_eV": {"heaped less flat, for the whole cluster (positive if flat is lower)": {"r²SCAN+rVV10": -0.02, "PBEsol": 0.06, "rev-vdW-DF2": 0.15}, "binding per atom, against lone adatoms": {"r²SCAN+rVV10": 0.29, "PBEsol": 0.57, "rev-vdW-DF2": 0.56}, "binding of the last atom, against a lone adatom": {"r²SCAN+rVV10": 0.67, "PBEsol": 1.01, "rev-vdW-DF2": 0.99}, "binding per atom, against free atoms": {"r²SCAN+rVV10": 2.79, "PBEsol": 3.36, "rev-vdW-DF2": 2.93}}, "agreement_on_the_sign": {"heaped less flat, for the whole cluster (positive if flat is lower)": "too close to tell, as a value is within 0.05 eV of zero", "binding per atom, against lone adatoms": "all 3 methods agree"}, "reacted_over_the_lowest_intact_in_r²SCAN+rVV10_eV": -0.79, "structures_in_r²SCAN+rVV10": {"surface_cell_ang": [[12.49, 0.0], [0.0, 11.77]], "flat": {"shape": "planar", "raised_atoms": 0, "distances_between_neighbours_ang": [2.89, 3.02], "each_atom's_nearest_in_the_slab_ang": ["P 2.42, P 2.54, P 2.63, In 2.76", "P 2.40, P 2.49, P 2.56", "P 2.51, P 2.52, P 2.70, In 2.71"], "heights_over_the_clean_slab's_highest_atom_but_H_ang": [0.02, -0.92, 0.15], "largest_move_of_a_slab_atom_but_H_ang": 1.37, "bader_charge_e": 2.53, "atoms'_Hirshfeld_moments_muB": [4.3, -4.0, 4.4], "moment_of_the_cell_muB": 5.0, "highest_filled_and_lowest_empty_level_on_the_mesh_from_the_vacuum_eV": [-4.8, -3.92], "binding_within_the_cluster_lifted_off_and_frozen_eV": 1.35, "binding_of_that_frozen_cluster_to_the_slab_eV": 7.0, "distance_to_its_periodic_image_ang": 8.1, "atoms_from_its_middle_ang": ["Mn -2.19 -0.70 0.27", "Mn 0.02 1.14 -0.67", "Mn 2.18 -0.45 0.40"], "nearest_slab_atoms_ang": ["P -0.05 3.38 0.18", "P -4.05 -2.25 0.17", "P 1.96 0.53 -2.11", "P 0.09 -1.81 0.15", "P 3.99 -2.18 0.17", "P -2.04 0.51 -2.06", "In 2.33 2.25 0.60", "In -2.37 2.05 0.58", "In -0.04 -1.14 -2.38", "In -4.20 -0.98 -2.07", "In 1.93 -3.51 -0.46", "In 4.12 -0.88 -2.12"]}, "heaped": {"shape": "planar", "raised_atoms": 1, "distances_between_neighbours_ang": [2.87, 2.98], "each_atom's_nearest_in_the_slab_ang": ["P 2.37, P 2.47, P 2.50, P 2.54", "P 2.39, P 2.45, In 2.74", "P 2.48, In 2.65, P 2.66, P 2.76"], "heights_over_the_clean_slab's_highest_atom_but_H_ang": [-2.31, 0.07, 0.09], "largest_move_of_a_slab_atom_but_H_ang": 1.34, "bader_charge_e": 2.53, "atoms'_Hirshfeld_moments_muB": [3.9, 4.3, -4.2], "moment_of_the_cell_muB": 5.0, "highest_filled_and_lowest_empty_level_on_the_mesh_from_the_vacuum_eV": [-4.85, -3.9], "binding_within_the_cluster_lifted_off_and_frozen_eV": 1.41, "binding_of_that_frozen_cluster_to_the_slab_eV": 6.97, "distance_to_its_periodic_image_ang": 9.5, "atoms_from_its_middle_ang": ["Mn -0.54 1.44 -1.60", "Mn 1.59 -1.40 0.79", "Mn -1.05 -0.04 0.81"], "nearest_slab_atoms_ang": ["P -0.67 2.58 0.48", "P 3.52 -2.81 0.61", "P -0.61 -2.47 0.65", "P -2.54 0.00 -1.52", "P -0.53 2.91 -3.61", "P 1.53 -0.03 -1.64", "In -3.22 1.45 1.15", "In 1.64 1.34 0.88", "In -0.45 4.41 -1.38", "In -2.71 1.43 -3.67", "In 1.67 1.46 -3.73", "In -0.51 -1.66 -1.80", "In 3.65 -1.57 -1.63", "In 1.54 -4.76 1.21"]}, "reacted": {"shape": "planar", "distances_between_neighbours_ang": [2.85, 2.88], "each_atom's_nearest_in_the_slab_ang": ["P 2.40, P 2.52, P 2.70, In 2.76", "P 2.49, In 2.72", "P 2.40, P 2.40, P 2.49"], "heights_over_the_clean_slab's_highest_atom_but_H_ang": [-0.03, 0.67, -0.52], "slab_bonds_parted": {"In–P": 2}, "largest_move_of_a_slab_atom_but_H_ang": 3.16, "bader_charge_e": 2.37, "atoms'_Hirshfeld_moments_muB": [4.2, -4.7, -4.2], "moment_of_the_cell_muB": -5.0, "highest_filled_and_lowest_empty_level_on_the_mesh_from_the_vacuum_eV": [-4.7, -3.64], "distance_to_its_periodic_image_ang": 8.5, "atoms_from_its_middle_ang": ["Mn -0.90 0.64 -0.07", "Mn 1.70 1.55 0.63", "Mn -0.80 -2.19 -0.56"], "nearest_slab_atoms_ang": ["P -2.76 -0.86 -0.23", "P -0.78 -3.83 -2.31", "P 1.20 -0.75 -0.20", "P -0.82 1.99 -2.41", "In 3.44 3.58 0.16", "In -0.63 3.39 -0.12", "In -0.65 -4.81 0.71", "In -2.93 0.53 -2.43", "In 1.32 0.59 -2.52", "P 3.30 2.16 -2.23"]}}, "lone_adatom": {"binding_against_the_free_atom_eV": {"r²SCAN+rVV10": 2.5, "PBEsol": 2.79, "rev-vdW-DF2": 2.37}, "in_r²SCAN+rVV10": {"each_atom's_nearest_in_the_slab_ang": ["P 2.59, P 2.59, In 2.69, P 2.79"], "heights_over_the_clean_slab's_highest_atom_but_H_ang": [0.26], "largest_move_of_a_slab_atom_but_H_ang": 0.83, "bader_charge_e": 0.82, "atoms'_Hirshfeld_moments_muB": [4.6], "moment_of_the_cell_muB": 5.0, "highest_filled_and_lowest_empty_level_on_the_mesh_from_the_vacuum_eV": [-4.76, -3.73]}}, "free_atom's_unpaired_electrons": {"r²SCAN+rVV10": 5.0, "PBEsol": 5.0, "rev-vdW-DF2": 5.0, "HSE06+D3(BJ)": 5.0}, "clean_slab_in_r²SCAN+rVV10": {"band_edges_from_the_vacuum_on_a_2x2_mesh_through_Gamma_eV": [-5.41, -4.07]}, "other_runs": "Those of the lone adatom, the clean slab and the other references are in this pair's record of two atoms, and each smaller cluster's in its own.", "notes_on_the_results": {"doubts": ["An atom of the flat cluster of 2 lies 0.7 Å below the slab's highest atom but H, and so in the surface or a hollow of it.", "An atom of the flat cluster lies 0.9 Å below the slab's highest atom but H, and so in the surface or a hollow of it.", "An atom of the heaped cluster lies 2.3 Å below the slab's highest atom but H, and so in the surface or a hollow of it.", "The lowest cluster of 2 lies at another depth than this size's, by over 1.5 Å. So a binding that counts from such a one includes a change of place, and can be large and of either sign.", "The lone adatom is only metastable. A separate search found one that stretches or opens a bond of the surface, and is more strongly bound by 0.53 eV in r²SCAN+rVV10 (18% of its binding).", "With 2 and 3 Mn a reacted structure lies lower in r²SCAN+rVV10, so the intact ones that the energies use are only metastable.", "The program questioned the state or energy of the heaped cluster of 2 in HSE06+D3(BJ) (dispersion_reference_change)."]}, "run_times": ["relaxations with a learned potential, and not DFT, 4 runs (63 atoms): 1 to 21 s each on one shared H100.", "search for a cluster's structures on the learned potential PET-MAD-S v1.6.0 (63 atoms): 345 s on 8 vCPUs (Intel Xeon).", "search for a cluster's structures on the learned potential PET-OMat-S v1.0.0 (63 atoms): 308 s on 8 vCPUs (Intel Xeon).", "r²SCAN+rVV10 points of a first look at a cluster, in the DFT code, 8 runs (63 atoms): 13 to 22 s each on one H100.", "r²SCAN+rVV10 points of a first look at a cluster (first steps chosen on PET-MAD-S v1.6.0, corrected to them), in the DFT code, 13 runs (63 atoms): 19 to 31 s each on one H100.", "r²SCAN+rVV10 points of a first look at a cluster (first steps chosen on PET-OMat-S v1.0.0, corrected to them), in the DFT code, 13 runs (63 atoms): 18 to 22 s each on one H100.", "r²SCAN+rVV10 points that relax a cluster (first steps chosen on PET-OMat-S v1.0.0, corrected to them), in the DFT code, 7 runs (63 atoms): 14 to 28 s each on one H100.", "r²SCAN+rVV10 points that relax a cluster, in the DFT code, 3 runs (63 atoms): 9 to 10 s each on one H100.", "r²SCAN+rVV10 points that relax a cluster, with the search for lower states (first steps chosen on PET-OMat-S v1.0.0, corrected to them), in the DFT code, 4 runs (63 atoms): 30 to 47 s each on one H100.", "r²SCAN+rVV10 points that relax a cluster, with the search for lower states, in the DFT code (63 atoms): 28 s on one H100.", "search for a cluster's structures at the lone adatom's depth, on the learned potential PET-MAD-S v1.6.0, 3 runs (63 atoms): 108 to 144 s each on 16 vCPUs (AMD EPYC, Intel Xeon).", "search for a cluster's structures at the lone adatom's depth, on the learned potential PET-OMat-S v1.0.0, 3 runs (63 atoms): 78 to 118 s each on 16 vCPUs (AMD EPYC).", "PBEsol points that relax a cluster, with the search for lower states (first steps chosen on PET-OMat-S v1.0.0, corrected to them), in the DFT code, 2 runs (63 atoms): 41 to 49 s each on one H100.", "rev-vdW-DF2 points that relax a cluster, with the search for lower states (first steps chosen on PET-OMat-S v1.0.0, corrected to them), in the DFT code, 2 runs (63 atoms): 29 to 51 s each on one H100.", "r²SCAN+rVV10 single points of a cluster lifted off its slab, with the search for lower states, in the DFT code, 2 runs (3 atoms): 11 to 13 s each on one H100."]}